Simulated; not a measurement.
{"material": "I4₁/amd Mo₂N(101) on P-3m1 La₂O₃(0001)", "family": "metals on semiconductors and insulators", "design": {"substrate": "La2O3", "film": "Mo2N", "fit": 1}, "method": "One abrupt interface between two stoichiometric slabs in vacuum, at 0 K, with the film strained to the substrate. Indices are on the axes of each space group's standard setting. Each crystal was relaxed beforehand in r²SCAN+rVV10 in VASP. The learned potential PET-MAD ranked its faces and endings, and with D3 chose the arrangement, and but for magnetic metals and some other magnets set the film's thinning and inner displacements and each slab's far face, which DFT holds as they are. r²SCAN+rVV10 in our DFT code (PAW, 480 eV, dipole correction) relaxed up to 6 Å on each side of the interface, and the same atoms of each slab alone, for up to three pairs of endings. The values are those of the pair with the highest work of separation less the cost of its two cuts, which is the potential's less what the bare slabs gain in DFT. Band edges are those of the unstrained bulk crystals in HSE06, plus any spin–orbit shift from r²SCAN in VASP, lined up by the atoms' potentials in each slab's middle, and followed to the interface along any field there.", "check_against_measurements": {"summary": "The barriers were compared with published measurements on 249 pairs, whatever face was measured and with a pair's two barriers related by its measured gap, and were 0.45 eV off for electrons and 0.53 for holes (root mean square), with the largest misses on wide gaps. Their differences between two substrates under one metal beat predicting none, though for electrons only narrowly without the gaps of over 5 eV, but those between two metals on one substrate didn't: they were 0.44 eV off against 0.38, though 70% of those measured at 0.2 eV or more had the right sign. The works were compared with those of 62 pairs, mostly from liquid drops on ceramics or glass and then raised by 28% (the median by which the solid metals' calculated surface energies exceed their liquids' measured surface tensions), and were 0.76 J/m² too high on average, most of all on nitrides, SiC and diamond, and their differences were worse than predicting none (1.04 against 0.54 J/m²). The dipole is unchecked. Where two metals' barriers were calculated to differ by 0.65 eV or more, the measured difference was typically a third of that, so a ranking of metals is the calculation's, and may not hold in real contacts. The 25 electron barriers that were calculated at 0.6 eV or less, with 1.5 eV or more for holes, were 0.5 eV too low on average. About a fifth of the library was added after this comparison: most of its magnets, ordered alloys and semimetals, every crystal of over 24 atoms, and those with Pr, Nd or a noble gas. Eleven electron barriers with those metals, seven of them Cr's, were then 0.77 eV off, or 0.43 without Cr on BN, which was 2.2 eV too low. Three more were stopped unfinished.", "properties": {"electron barrier": {"bar": "missed, with an error in a change of substrate of 0.63 eV, against a bar of 0.40 and 1.31 for predicting no change", "least_change_taken_as_resolved": "0.65 eV"}, "hole barrier": {"bar": "missed, with an error in a change of substrate of 0.80 eV, against a bar of 0.40 and 1.71 for predicting no change", "least_change_taken_as_resolved": "0.8 eV"}}, "failed": {"a barrier's change between two metals on one substrate": "an error of 0.44 eV, against a bar of 0.40 and 0.38 for predicting no change", "work of separation": "an error in a change of 1.04 J/m², against a bar of 0.45 and 0.54 for predicting no change"}}, "known_limit": "Against measurements of liquid metals on crystals with a gap, this method's works of separation did worse than predicting no change. They are those of ideal, clean faces, and can be many times the measured ones, above all on diamond, SiC and nitrides.", "warnings": ["Nothing tests how far the two crystals would react in time, or whether this interface could be grown. Other faces, endings or oxygen contents can give very different values."], "caution": "Some of these results are doubtful; see the notes after them.", "substrate": {"formula": "La2O3", "space_group": "P-3m1", "lattice_lengths_A": [3.924, 3.924, 6.077], "face": "(0001)", "cells_in_the_ending": 1, "outer_planes_before_relaxing": "O, La at 0.7 Å, O at 2.1 Å", "on_the_relaxed_bare_face": "each element's outermost atom lies at a depth of 0.0 Å for O and 0.6 Å for La", "hse06_gap_eV": 5.27, "r2scan_rvv10_gap_without_spin_orbit_coupling_eV": 4.18, "spin_orbit_coupling_included": true, "bare_ionisation_energy_eV": 6.37, "bare_electron_affinity_eV": 1.09}, "film": {"formula": "Mo2N", "space_group": "I4_1/amd", "lattice_lengths_A": [4.255, 4.255, 7.913], "face": "(101)", "cells_in_the_ending": 1, "outer_planes_before_relaxing": "MoN, Mo at 1.0 Å, Mo at 1.8 Å, MoN at 2.8 Å", "on_the_relaxed_bare_face": "each element's outermost atom lies at a depth of 0.0 Å for N and 0.2 Å for Mo", "note": "The lattice lengths are the unstrained crystal's, and the bare levels the strained film's.", "bare_work_function_eV": 3.87}, "fit": "4 cells of Mo₂N(101) on 6 of La₂O₃(0001), with [1-3-1] along [11-20], in 80.0 Å² and 186 atoms; the film is strained by +4.5% and +0.1% in the plane and −2.1% along its normal", "values": {"electron_barrier_eV": 1.89, "hole_barrier_eV": 3.38, "work_of_separation_J_per_m2": 1.75, "shortest_distance_across_A": 2.03, "interface_dipole_eV": 0.88}, "standard_errors": {"work_of_separation_J_per_m2": 0.05, "electron_barrier_eV": 0.09, "hole_barrier_eV": 0.09, "interface_dipole_eV": 0.03, "shortest_distance_across_A": 0.04}, "definitions": {"electron_barrier_eV": "The substrate's conduction edge less the Fermi level.", "hole_barrier_eV": "The Fermi level less the substrate's valence edge.", "work_of_separation_J_per_m2": "The energy to part the interface into two relaxed slabs, with the film still strained.", "shortest_distance_across_A": "The shortest distance between an atom of the substrate and one of the film.", "interface_dipole_eV": "How far joining raises the film's levels against the substrate's, from where a common vacuum level puts them.", "standard_errors": "Rough allowances for tied endings, a field in a slab, charge in r²SCAN's bands or a semimetal's gap on the k-mesh. They aren't statistical, and leave out the method's own error."}, "search": ["the learned potential PET-MAD, with D3's dispersion, relaxed 48 placings of 3 pairs of endings, and has a work of separation of 1.90 J/m² for this one", "La₂O₃ ends, before relaxing and in one cell of its face, in O, La at 0.7 Å, O at 2.1 Å", "Mo₂N ends, before relaxing and in one cell of its face, in MoN, Mo at 1.0 Å, Mo at 1.8 Å, MoN at 2.8 Å"], "other_endings": ["in the same DFT with Mo₂N ending in Mo, Mo at 0.8 Å, MoN at 1.8 Å, MoN at 2.8 Å, which ranks 0.04 J/m² behind: electron barrier 1.71 eV, hole barrier 3.57 eV, dipole +0.95 eV and work of separation 1.85 J/m², with a bare work function of 3.75 eV for Mo₂N and Mo–O nearest across (its joined cell's furthest atom, of Mo, moved 0.85 Å)", "in the same DFT with Mo₂N ending in MoN, MoN at 1.0 Å, Mo at 2.0 Å, Mo at 2.8 Å, which ranks 0.19 J/m² behind: electron barrier 1.92 eV, hole barrier 3.35 eV, dipole +0.92 eV and work of separation 1.70 J/m², with a bare work function of 3.93 eV for Mo₂N and Mo–O nearest across (its joined cell's furthest atom, of O, moved 1.54 Å; less sure, for a rearranged joined cell)", "another pair of endings ties with the first, in this ranking or in the potential's alone, so its values could have come first"], "bonding": "shortest distance across 2.03 Å (Mo–O, the film's atom first); contacts within 1.17 times their covalent radii and 0.7 Å of both atoms' shortest: Mo–O 8.7 per nm² at 2.03–2.27 Å, N–La 7.5 per nm² at 2.44–2.96 Å, Mo–La 1.2 per nm² at 3.30 Å", "structure": {"cell_A": [[-7.848, 0.0, 0.0], [1.962, -10.195, 0.0], [0.0, 0.0, 46.08]], "symbols": "O La O La O O La O La O O La O La O O La O La O O La O La O O La O La O O La O La O O La O La O O La O La O O La O La O O La O La O O La O La O O La O La O O La O La O O La O La O O La O La O O La O La O O La O La O N Mo Mo Mo Mo N N Mo Mo Mo Mo N N Mo Mo Mo Mo N N Mo Mo Mo Mo N N Mo Mo Mo Mo N N Mo Mo Mo Mo N N Mo Mo Mo Mo N N Mo Mo Mo Mo N N Mo Mo Mo Mo N N Mo Mo Mo Mo N N Mo Mo Mo Mo N N Mo Mo Mo Mo N N Mo Mo Mo Mo N N Mo Mo Mo Mo N N Mo Mo Mo Mo N N Mo Mo Mo Mo N", "substrate_atoms": 90, "positions_from_the_learned_potential_A": [[-3.93, -4.53, 7.05], [-1.96, -5.67, 7.68], [-3.92, -6.79, 9.21], [-3.93, -4.53, 10.71], [-1.96, -5.66, 11.38], [-3.92, -4.53, 13.15], [-1.96, -5.66, 13.8], [-3.92, -6.8, 15.3], [-3.92, -4.53, 16.79], [-1.96, -5.66, 17.44], [-4.0, -4.51, 19.35], [-2.0, -5.68, 19.78], [-4.11, -6.76, 21.6], [-4.6, -4.81, 22.93], [-2.31, -5.06, 24.3], [-5.89, -1.14, 7.05], [-3.93, -2.27, 7.68], [-5.88, -3.39, 9.21], [-5.89, -1.13, 10.71], [-3.92, -2.26, 11.38], [-5.89, -1.13, 13.15], [-3.92, -2.27, 13.8], [-5.89, -3.4, 15.3], [-5.89, -1.13, 16.79], [-3.92, -2.27, 17.44], [-5.8, -1.15, 19.21], [-3.83, -2.22, 19.85], [-6.19, -3.62, 21.67], [-5.37, -0.98, 23.26], [-3.8, -2.69, 23.47], [-0.0, -4.53, 7.05], [-5.89, -5.67, 7.68], [0.0, -6.79, 9.21], [-0.0, -4.53, 10.71], [-5.88, -5.66, 11.38], [0.0, -4.53, 13.15], [-5.89, -5.66, 13.8], [0.0, -6.8, 15.3], [0.0, -4.53, 16.79], [-5.89, -5.66, 17.44], [-0.07, -4.46, 19.17], [-6.05, -5.69, 19.9], [-0.22, -6.65, 20.92], [-0.26, -3.92, 23.44], [1.1, -6.08, 23.47], [-1.96, -1.14, 7.05], [-0.0, -2.27, 7.68], [-1.96, -3.39, 9.21], [-1.96, -1.13, 10.71], [0.0, -2.26, 11.38], [-1.96, -1.13, 13.15], [0.0, -2.27, 13.8], [-1.96, -3.4, 15.3], [-1.96, -1.13, 16.79], [0.0, -2.27, 17.44], [-1.86, -1.1, 19.29], [0.12, -2.28, 19.95], [-1.43, -2.92, 21.72], [-2.06, -0.94, 22.88], [-6.8, -2.38, 24.51], [-1.96, -7.93, 7.05], [-0.0, -9.07, 7.68], [-1.96, -10.19, 9.21], [-1.96, -7.93, 10.71], [0.0, -9.06, 11.38], [-1.96, -7.93, 13.15], [0.0, -9.06, 13.8], [-3.92, 0.0, 15.3], [-1.96, -7.93, 16.79], [0.0, -9.06, 17.44], [-2.03, -7.96, 19.22], [-0.05, -8.99, 19.92], [-3.8, -0.4, 21.4], [-1.14, -7.24, 22.98], [0.38, -8.92, 22.49], [-5.89, -7.93, 7.05], [-3.93, -9.07, 7.68], [-5.88, -10.19, 9.21], [-5.89, -7.93, 10.71], [-3.92, -9.06, 11.38], [-5.89, -7.93, 13.15], [-3.92, -9.06, 13.8], [0.0, 0.0, 15.3], [-5.89, -7.93, 16.79], [-3.92, -9.06, 17.44], [-5.87, -7.99, 19.3], [-3.91, -9.13, 19.9], [-7.08, -0.12, 21.81], [-5.3, -8.28, 23.09], [-2.73, -8.76, 23.52], [-7.42, -1.47, 39.03], [-3.9, -10.18, 38.83], [-5.43, -8.02, 38.08], [-0.28, -0.49, 37.25], [-0.02, -8.26, 36.45], [-6.02, -7.16, 36.32], [1.03, -9.78, 35.43], [-4.96, -8.71, 35.33], [0.16, -1.14, 34.56], [0.58, -9.11, 33.52], [-4.62, -9.18, 32.68], [-0.29, -0.47, 32.65], [-0.11, -8.17, 31.75], [-6.09, -7.12, 31.72], [0.97, -9.73, 30.89], [-3.98, -10.02, 29.86], [-5.78, -7.54, 29.06], [0.51, -9.04, 29.01], [-4.7, -9.12, 28.15], [-0.4, -0.38, 28.02], [-0.13, -8.14, 27.16], [-5.24, -8.3, 26.35], [-0.0, -0.93, 25.62], [-4.32, -9.82, 25.31], [-6.44, -6.56, 39.03], [-4.88, -5.08, 38.83], [-6.41, -2.92, 38.08], [0.7, -5.58, 37.25], [-1.0, -3.16, 36.45], [-7.0, -2.06, 36.32], [0.05, -4.69, 35.43], [-5.94, -3.61, 35.33], [1.14, -6.24, 34.56], [-0.4, -4.02, 33.52], [-5.6, -4.08, 32.68], [0.69, -5.57, 32.65], [-1.09, -3.07, 31.75], [-7.07, -2.02, 31.72], [-0.01, -4.63, 30.89], [-5.01, -4.95, 29.83], [-6.74, -2.47, 29.06], [-0.48, -3.93, 28.95], [-5.69, -4.02, 28.12], [0.58, -5.49, 28.02], [-1.21, -3.07, 27.14], [-6.16, -3.12, 26.32], [-6.62, -6.34, 25.5], [-5.18, -4.69, 25.35], [-3.0, -4.02, 39.03], [-1.45, -2.53, 38.83], [-2.98, -0.37, 38.08], [-3.71, -3.04, 37.25], [-5.41, -0.61, 36.45], [-1.61, -9.71, 36.32], [-4.37, -2.14, 35.43], [-2.51, -1.06, 35.33], [-3.27, -3.69, 34.56], [-4.82, -1.47, 33.52], [-2.17, -1.53, 32.68], [-3.73, -3.02, 32.65], [-5.51, -0.53, 31.75], [-1.67, -9.67, 31.72], [-4.42, -2.09, 30.89], [-1.55, -2.4, 29.85], [-1.35, -10.09, 29.07], [-4.88, -1.38, 28.99], [-2.27, -1.46, 28.13], [-3.85, -2.91, 27.97], [-5.57, -0.49, 27.19], [-2.75, -0.76, 26.3], [-3.34, -3.45, 25.45], [-1.66, -2.18, 25.22], [-2.02, -9.11, 39.03], [-0.47, -7.63, 38.83], [-2.0, -5.47, 38.08], [-2.73, -8.13, 37.25], [-4.43, -5.71, 36.45], [-2.59, -4.61, 36.32], [-3.38, -7.23, 35.43], [-1.52, -6.16, 35.33], [-2.29, -8.78, 34.56], [-3.84, -6.56, 33.52], [-1.19, -6.63, 32.68], [-2.75, -8.12, 32.65], [-4.53, -5.62, 31.75], [-2.65, -4.57, 31.72], [-3.44, -7.18, 30.89], [-0.58, -7.47, 29.83], [-2.32, -5.03, 29.0], [-3.91, -6.48, 28.99], [-1.26, -6.59, 28.03], [-2.84, -8.02, 28.05], [-4.52, -5.5, 27.16], [-1.88, -5.67, 26.25], [-2.33, -8.91, 25.52], [-0.79, -7.33, 25.39]], "relaxed_positions_A": [[-3.93, -4.53, 7.05], [-1.96, -5.67, 7.68], [-3.92, -6.79, 9.21], [-3.93, -4.53, 10.71], [-1.96, -5.66, 11.38], [-3.92, -4.53, 13.15], [-1.96, -5.66, 13.8], [-3.92, -6.8, 15.3], [-3.92, -4.53, 16.79], [-1.96, -5.66, 17.44], [-3.99, -4.51, 19.31], [-1.99, -5.66, 19.82], [-4.05, -6.72, 21.57], [-4.57, -4.8, 22.96], [-2.28, -5.1, 24.27], [-5.89, -1.14, 7.05], [-3.93, -2.27, 7.68], [-5.88, -3.39, 9.21], [-5.89, -1.13, 10.71], [-3.92, -2.26, 11.38], [-5.89, -1.13, 13.15], [-3.92, -2.27, 13.8], [-5.89, -3.4, 15.3], [-5.89, -1.13, 16.79], [-3.92, -2.27, 17.44], [-5.8, -1.15, 19.2], [-3.85, -2.23, 19.87], [-6.12, -3.54, 21.63], [-5.42, -0.99, 23.2], [-3.82, -2.67, 23.48], [-0.0, -4.53, 7.05], [-5.89, -5.67, 7.68], [0.0, -6.79, 9.21], [-0.0, -4.53, 10.71], [-5.88, -5.66, 11.38], [0.0, -4.53, 13.15], [-5.89, -5.66, 13.8], [0.0, -6.8, 15.3], [0.0, -4.53, 16.79], [-5.89, -5.66, 17.44], [-0.05, -4.47, 19.16], [-6.04, -5.69, 19.92], [-0.21, -6.65, 20.93], [-0.26, -3.94, 23.41], [1.13, -6.05, 23.43], [-1.96, -1.14, 7.05], [-0.0, -2.27, 7.68], [-1.96, -3.39, 9.21], [-1.96, -1.13, 10.71], [0.0, -2.26, 11.38], [-1.96, -1.13, 13.15], [0.0, -2.27, 13.8], [-1.96, -3.4, 15.3], [-1.96, -1.13, 16.79], [0.0, -2.27, 17.44], [-1.88, -1.11, 19.28], [0.11, -2.27, 19.96], [-1.5, -3.02, 21.67], [-2.06, -0.97, 22.89], [-6.8, -2.39, 24.53], [-1.96, -7.93, 7.05], [-0.0, -9.07, 7.68], [-1.96, -10.19, 9.21], [-1.96, -7.93, 10.71], [0.0, -9.06, 11.38], [-1.96, -7.93, 13.15], [0.0, -9.06, 13.8], [-3.92, 0.0, 15.3], [-1.96, -7.93, 16.79], [0.0, -9.06, 17.44], [-2.02, -7.95, 19.22], [-0.05, -8.99, 19.95], [-3.83, -0.36, 21.37], [-1.19, -7.27, 22.99], [0.33, -8.93, 22.51], [-5.89, -7.93, 7.05], [-3.93, -9.07, 7.68], [-5.88, -10.19, 9.21], [-5.89, -7.93, 10.71], [-3.92, -9.06, 11.38], [-5.89, -7.93, 13.15], [-3.92, -9.06, 13.8], [0.0, 0.0, 15.3], [-5.89, -7.93, 16.79], [-3.92, -9.06, 17.44], [-5.86, -7.99, 19.31], [-3.89, -9.13, 19.92], [-7.17, -0.19, 21.75], [-5.34, -8.26, 23.05], [-2.86, -8.75, 23.5], [-7.33, -1.61, 39.02], [-3.82, -10.31, 38.81], [-5.35, -8.16, 38.07], [-0.2, -0.63, 37.24], [0.07, -8.39, 36.44], [-5.94, -7.3, 36.31], [1.11, -9.92, 35.41], [-4.87, -8.85, 35.32], [0.24, -1.28, 34.55], [0.66, -9.25, 33.5], [-4.54, -9.31, 32.67], [-0.21, -0.61, 32.64], [-0.03, -8.31, 31.74], [-6.0, -7.26, 31.71], [1.06, -9.87, 30.88], [-4.02, -10.02, 29.9], [-5.77, -7.56, 29.07], [0.48, -9.02, 29.03], [-4.71, -9.15, 28.15], [-0.43, -0.38, 28.01], [-0.14, -8.17, 27.13], [-5.29, -8.26, 26.35], [-0.05, -0.9, 25.57], [-4.33, -9.84, 25.34], [-6.35, -6.7, 39.02], [-4.8, -5.22, 38.81], [-6.33, -3.06, 38.07], [0.78, -5.72, 37.24], [-0.91, -3.3, 36.44], [-6.92, -2.2, 36.31], [0.13, -4.82, 35.41], [-5.85, -3.75, 35.32], [1.22, -6.37, 34.55], [-0.32, -4.15, 33.5], [-5.52, -4.22, 32.67], [0.77, -5.71, 32.64], [-1.01, -3.21, 31.74], [-6.98, -2.16, 31.71], [0.08, -4.77, 30.88], [-5.05, -4.87, 29.93], [-6.71, -2.53, 29.06], [-0.49, -3.93, 28.99], [-5.64, -4.09, 28.08], [0.57, -5.49, 27.98], [-1.16, -3.06, 27.15], [-6.24, -3.16, 26.32], [-6.64, -6.33, 25.48], [-5.16, -4.65, 25.38], [-2.92, -4.15, 39.02], [-1.37, -2.67, 38.81], [-2.9, -0.51, 38.07], [-3.63, -3.17, 37.24], [-5.33, -0.75, 36.44], [-1.52, -9.84, 36.31], [-4.28, -2.28, 35.41], [-2.42, -1.2, 35.32], [-3.19, -3.83, 34.55], [-4.73, -1.61, 33.5], [-2.09, -1.67, 32.67], [-3.64, -3.16, 32.64], [-5.42, -0.66, 31.74], [-1.59, -9.81, 31.71], [-4.34, -2.22, 30.88], [-1.56, -2.37, 29.89], [-1.35, -10.11, 29.07], [-4.88, -1.39, 29.0], [-2.26, -1.5, 28.11], [-3.83, -2.94, 27.96], [-5.58, -0.5, 27.23], [-2.8, -0.73, 26.3], [-3.32, -3.45, 25.43], [-1.65, -2.19, 25.22], [-1.94, -9.25, 39.02], [-0.39, -7.76, 38.81], [-1.92, -5.61, 38.07], [-2.65, -8.27, 37.24], [-4.35, -5.85, 36.44], [-2.5, -4.75, 36.31], [-3.3, -7.37, 35.41], [-1.44, -6.3, 35.32], [-2.21, -8.92, 34.55], [-3.75, -6.7, 33.5], [-1.11, -6.77, 32.67], [-2.66, -8.26, 32.64], [-4.44, -5.76, 31.74], [-2.57, -4.71, 31.71], [-3.36, -7.32, 30.88], [-0.62, -7.45, 29.9], [-2.32, -5.06, 29.01], [-3.96, -6.42, 29.03], [-1.25, -6.62, 28.05], [-2.9, -7.98, 28.01], [-4.49, -5.57, 27.08], [-1.87, -5.72, 26.23], [-2.39, -8.94, 25.51], [-0.79, -7.34, 25.4]], "largest_force_eV_per_A": 0.06}, "notes_on_the_results": {"warnings": ["The joined cell has rearranged, moving an atom of O in La₂O₃ by 1.5 Å, and another search could end elsewhere."]}, "run_times": ["structure search with the learned potential PET-MAD and D3 (186 atoms): 429 s on 16 vCPUs (Intel Xeon).", "r²SCAN+rVV10 potentials and edges of a bulk crystal in our DFT code (5 atoms): 6 s on 16 vCPUs (AMD EPYC).", "HSE06 band edges of a bulk crystal in our DFT code (5 atoms): 7 s on 16 vCPUs (AMD EPYC).", "r²SCAN+rVV10 relaxation of a slab in our DFT code, 7 runs (90 to 186 atoms): 84 to 1,239 s each on 16 vCPUs (AMD EPYC, Intel Xeon).", "r²SCAN+rVV10 single point of a slab in our DFT code, 3 runs (186 atoms): 322 to 500 s each on 60 vCPUs (Intel Xeon).", "r²SCAN+rVV10 single point of a slab in our DFT code, 4 runs (90 to 96 atoms): 66 to 220 s each on 16 vCPUs (AMD EPYC, Intel Xeon)."]}